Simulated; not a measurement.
{"formula": "Sc6AtO12", "space_group": "R-3", "property": "effective masses", "method": {"name": "r²SCAN without spin–orbit coupling or phonons, as the bare bands' conductivity masses, averaged over each edge's carriers at 300 K", "program": "The DFT code and BoltzTraP2 26.3.1"}, "notes": ["A carrier's mass is the harmonic mean over directions.", "The distance to the next band is the least at one k-point, among the states within 0.1 eV of the edge.", "The moments are held in their order, which a real crystal may have lost at 300 K. Another order, even of nearly the same energy, can halve or double a heavy mass.", "Values are capped at 50 mₑ. A heavier mass is only rough, and the interpolation's noise can make it far too light.", "The remaining notes are on the crystal's structure and ground state.", "Nearly all the compounds of At from which the hull is built are copies of like elements' compounds, so a missing competing phase is likelier than usual.", "Spin–orbit coupling, left out unless a result names it, is strong in At. In our r²SCAN tests it raised four astatides' formation energies by 0.2 eV per At atom, lowered KAtF₄'s by as much, and narrowed the astatides' gaps by up to 0.9 eV.", "r²SCAN can choose the wrong magnetic order, or give one to a crystal that really has none."], "caution": "Some of these results are doubtful; see the notes after them.", "structure": {"cell": {"a": 9.42, "c": 8.805}, "sites": [["Sc", "18f", 0.0283, 0.2441, 0.6372], ["At", "3a", 0, 0, 0], ["O", "18f", 0.0226, 0.2139, 0.3929], ["O", "18f", 0.0215, 0.1971, 0.8774]], "relaxed_in": "r²SCAN", "starting_structure": "a guess, made by putting other elements into another crystal's structure, with its cell estimated from like compounds, by learned potentials and a fit to DFT's volumes"}, "values": {"electron_mass_mₑ": 43, "electron_masses_by_direction_mₑ": {"in the ab plane": 48, "along c": 34}, "electron_density_of_states_mass_mₑ": 18, "effective_density_of_conduction_states_at_300_K_per_cm3": 1.9e+21, "distance_to_the_next_conduction_band_of_its_spin_eV": 2.85, "hole_mass_mₑ": "over 50", "hole_masses_by_direction_mₑ": {"in the ab plane": "over 50", "along c": "over 50"}, "hole_density_of_states_mass_mₑ": 23, "effective_density_of_valence_states_at_300_K_per_cm3": 2.8e+21, "distance_to_the_next_valence_band_of_its_spin_eV": 0.82}, "ground_state": {"method": "r²SCAN", "program": "dft", "energy_above_hull_meV_per_atom": 16, "magnetic_order": "antiferromagnetic"}, "notes_on_the_results": {"notes": ["Holes: 210 mₑ in the ab plane and 95 along c, with a harmonic mean of 150. Their density-of-states mass, with all bands and valleys, is 23.4 mₑ. At the edge's own wavevector, the next band of its spin lies 0.92 eV lower. Among the states within 0.1 eV of the edge, that vertical distance falls to about 0.82 eV.", "The gap of these bands, 0.56 eV, is well under HSE06's, 1.30, so their edges may be other states than the real ones, or have other shapes.", "The magnetic cell is twice as large as the crystal's primitive cell. That folds the bands, so the next band can be the same one, brought from another wavevector.", "The remaining notes are on the crystal's structure and ground state.", "Each spin is spread over several atoms or lies between them. The spin density's absolute value adds up to 1.06 μB per formula unit, and the moments within atomic spheres, without their signs, to 0.85. The state that counts as parallel spins has a net moment of 1.00 μB per formula unit.", "The ground state's band edges weren't searched for again with spin–orbit coupling, so its gap with that may be too wide.", "Where a spin is spread over several atoms, as here, the gap in r²SCAN was typically about half of HSE06's in our tests."], "on_the_method": {"known_error": "We have no test on magnets or on bands as narrow as its electrons' and holes', whose masses depend strongly on the functional, and whose real carriers often hop as small polarons."}}, "run_times": {"this_property": ["r²SCAN single point with band energies, 2 runs (38 atoms, 80 k-points, spin-polarised): 1.8 min (bands at 1 k-point) and 2.6 min (bands at 23 k-points) on 4 vCPUs (Intel Xeon).", "r²SCAN single point with band energies, 3 runs (38 atoms, 80 k-points, spin-polarised): from 2.1 min (bands at 54 k-points) to 4.8 min (bands at 320 k-points) on 16 vCPUs (Intel Xeon), summing to 11 min.", "BoltzTraP2, band interpolation and Boltzmann transport (38 atoms, 4 bands, 37 irreducible k-points): 3 s on 4 vCPUs (AMD EPYC).", "Together these used 3.2 vCPU-hours."]}}